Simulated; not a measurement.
{"material": "C2/m Ca₃V₂O₈(100) on P-31m SrSb₂O₆(10-11)", "family": "junctions of semiconductors and insulators", "design": {"substrate": "SrSb2O6", "film": "Ca3V2O8", "fit": 1}, "method": "One abrupt interface between two stoichiometric slabs in vacuum, at 0 K, with the film strained to the substrate. Indices are on the axes of each space group's standard setting. Each crystal was relaxed beforehand in r²SCAN+rVV10 in VASP. The learned potential PET-MAD ranked its faces and endings, and with D3 chose the arrangement, and but for magnetic metals and some other magnets set the film's thinning and inner displacements and each slab's far face, which DFT holds as they are. r²SCAN+rVV10 in our DFT code (PAW, 480 eV, dipole correction) relaxed up to 6 Å on each side of the interface, and the same atoms of each slab alone, for up to three pairs of endings. The values are those of the pair with the highest work of separation less the cost of its two cuts, which is the potential's less what the bare slabs gain in DFT. Band edges are those of the unstrained bulk crystals in HSE06, plus any spin–orbit shift from r²SCAN in VASP, lined up by the atoms' potentials in each slab's middle, and followed to the interface along any field there.", "check_against_measurements": {"summary": "The valence offsets were compared with published measurements on 103 pairs, whatever face was measured, and the conduction offsets on 40, many of them derived from measured gaps. They were 0.91 and 0.93 eV off (root mean square). Half of the valence offsets were within 0.38 eV, but 19 missed by over 1 eV, and the worst by 3.9 eV. Sorted afterwards, those with a face that is said to be made neutral by a partly filled plane, or with a warning of a field, did no better than predicting no change, and those with a gap of over 6 eV were about 1.2 eV off. The work and the dipole are unchecked. About a fifth of the library was added after this comparison: most of its magnets, ordered alloys and semimetals, every crystal of over 24 atoms, and those with Pr, Nd or a noble gas.", "properties": {"valence offset": {"bar": "missed, with a mean error in a change of 0.92 eV, against a bar of 0.35 and 1.76 for predicting no change", "least_change_taken_as_resolved": "0.95 eV"}, "conduction offset": {"bar": "missed, with a mean error in a change of 0.70 eV, against a bar of 0.35 and 1.42 for predicting no change", "least_change_taken_as_resolved": "0.95 eV"}}}, "known_limit": "Our DFT code often warns that a k-mesh, which is shifted off Γ, lacks the crystal's symmetry. For 107 bulk crystals with that warning, the HSE06 gaps were within 0.1 eV of VASP's. Its effect on the slabs is untested.", "warnings": ["Nothing tests how far the two crystals would react in time, or whether this interface could be grown. Other faces, endings or oxygen contents can give very different values."], "caution": "Some of these results are doubtful; see the notes after them.", "substrate": {"formula": "SrSb2O6", "space_group": "P-31m", "lattice_lengths_A": [5.286, 5.286, 5.347], "face": "(10-11)", "cells_in_the_ending": 1, "outer_planes_before_relaxing": "O₂, SbO at 0.7 Å, SrO at 1.3 Å, Sb at 1.7 Å", "on_the_relaxed_bare_face": "each element's outermost atom lies at a depth of 0.0 Å for O, 0.7 Å for Sb and 1.0 Å for Sr", "hse06_gap_eV": 4.86, "r2scan_rvv10_gap_without_spin_orbit_coupling_eV": 3.7, "spin_orbit_coupling_included": true, "bare_ionisation_energy_eV": 8.79, "bare_electron_affinity_eV": 3.93}, "film": {"formula": "Ca3V2O8", "space_group": "C2/m", "lattice_lengths_A": [9.512, 5.483, 7.035], "face": "(100)", "cells_in_the_ending": 1, "outer_planes_before_relaxing": "O, CaO at 0.4 Å, V at 1.2 Å, CaO₂ at 1.9 Å (the cut goes through a plane of O₂, and leaves it partly filled, with O)", "on_the_relaxed_bare_face": "each element's outermost atom lies at a depth of 0.0 Å for O, 0.8 Å for Ca and 1.2 Å for V", "note": "The lattice lengths are the unstrained crystal's, and the bare levels the strained film's.", "hse06_gap_eV": 5.0, "r2scan_rvv10_gap_without_spin_orbit_coupling_eV": 3.83, "spin_orbit_coupling_included": false, "bare_ionisation_energy_eV": 7.75, "bare_electron_affinity_eV": 2.75}, "fit": "2 cells of Ca₃V₂O₈(100) on 2 of SrSb₂O₆(10-11), with [010] along [1-210], in 74.4 Å² and 238 atoms; the film is strained by +0.1% and −3.6% in the plane and +1.8% along its normal", "values": {"valence_offset_eV": 0.74, "conduction_offset_eV": 0.88, "work_of_separation_J_per_m2": 1.32, "shortest_distance_across_A": 1.96, "interface_dipole_eV": -0.3, "alignment": "staggered (type II), with the lower conduction edge in SrSb₂O₆ and the higher valence edge in Ca₃V₂O₈"}, "standard_errors": {}, "definitions": {"valence_offset_eV": "The film's valence edge less the substrate's.", "conduction_offset_eV": "The film's conduction edge less the substrate's.", "work_of_separation_J_per_m2": "The energy to part the interface into two relaxed slabs, with the film still strained.", "shortest_distance_across_A": "The shortest distance between an atom of the substrate and one of the film.", "interface_dipole_eV": "How far joining raises the film's levels against the substrate's, from where a common vacuum level puts them."}, "search": ["the learned potential PET-MAD, with D3's dispersion, relaxed 32 placings, and has a work of separation of 1.31 J/m² for this one", "SrSb₂O₆ ends, before relaxing and in one cell of its face, in O₂, SbO at 0.7 Å, SrO at 1.3 Å, Sb at 1.7 Å", "Ca₃V₂O₈ ends, before relaxing and in one cell of its face, in O, CaO at 0.4 Å, V at 1.2 Å, CaO₂ at 1.9 Å (the cut goes through a plane of O₂, and leaves it partly filled, with O)"], "other_endings": [], "bonding": "shortest distance across 1.96 Å (O–Sb, the film's atom first); contacts within 1.17 times their covalent radii and 0.7 Å of both atoms' shortest: O–Sb 2.7 per nm² at 1.96–2.06 Å, V–O 1.3 per nm² at 2.06 Å, Ca–O 6.7 per nm² at 2.38–2.58 Å, O–Sr 2.7 per nm² at 2.47–2.53 Å", "structure": {"cell_A": [[5.286, 0.0, 0.0], [0.0, 14.079, 0.0], [0.0, 0.0, 56.0]], "symbols": "O O Sb O Sr O Sb O O O O Sb O Sr O Sb O O O O Sb O Sr O Sb O O O O Sb O Sr O Sb O O O O Sb O Sr O Sb O O O O Sb O Sr O Sb O O O O Sb O Sr O Sb O O O O Sb O Sr O Sb O O O O Sb O Sr O Sb O O O O Sb O Sr O Sb O O O O Sb O Sr O Sb O O O O Sb O Sr O Sb O O O Ca O V O O Ca O O V O Ca O O Ca O V O O Ca O O V O Ca O O Ca O V O O Ca O O V O Ca O O Ca O V O O Ca O O V O Ca O O Ca O V O O Ca O O V O Ca O O Ca O V O O Ca O O V O Ca O O Ca O V O O Ca O O V O Ca O O Ca O V O O Ca O O V O Ca O O Ca O V O O Ca O O V O Ca O O Ca O V O O Ca O O V O Ca O", "substrate_atoms": 108, "positions_from_the_learned_potential_A": [[3.73, 3.11, 6.94], [4.78, 0.35, 6.97], [5.24, 2.03, 7.63], [0.98, 3.77, 7.67], [0.15, 6.21, 7.99], [1.72, 1.43, 8.36], [2.66, 3.19, 8.59], [3.3, 5.04, 9.03], [4.27, 2.21, 9.32], [0.99, 6.16, 10.35], [1.96, 3.38, 10.46], [2.64, 5.19, 10.91], [3.63, 6.9, 11.23], [0.02, 2.18, 11.56], [4.29, 4.48, 11.8], [0.0, 6.19, 12.09], [3.29, 0.98, 12.53], [1.65, 5.22, 12.66], [1.0, 2.1, 13.84], [4.64, 6.34, 13.97], [2.64, 1.13, 14.41], [3.64, 2.84, 14.69], [2.64, 5.15, 14.99], [4.29, 0.42, 15.28], [0.0, 2.12, 15.57], [0.65, 3.96, 16.01], [1.65, 1.15, 16.13], [3.64, 5.08, 17.32], [4.64, 2.28, 17.45], [5.29, 4.11, 17.88], [1.0, 5.81, 18.17], [2.64, 1.09, 18.46], [1.65, 3.4, 18.76], [2.64, 5.1, 19.04], [3.29, 6.93, 19.48], [4.29, 4.13, 19.61], [3.64, 1.02, 20.79], [1.99, 5.25, 20.92], [5.29, 0.05, 21.36], [0.99, 1.76, 21.68], [0.0, 4.06, 21.98], [4.28, 6.38, 22.25], [2.64, 1.06, 22.55], [3.34, 2.84, 23.06], [4.26, 0.02, 23.07], [1.06, 4.0, 24.29], [2.0, 1.17, 24.46], [2.66, 2.98, 24.97], [3.64, 4.72, 25.1], [0.03, 13.8, 25.25], [4.36, 2.37, 25.83], [0.06, 4.29, 25.99], [0.62, 6.08, 26.34], [1.58, 3.19, 26.67], [1.09, 10.15, 6.94], [2.14, 7.38, 6.97], [2.6, 9.07, 7.63], [3.63, 10.81, 7.67], [2.79, 13.25, 7.99], [4.36, 8.47, 8.36], [0.02, 10.23, 8.59], [0.66, 12.08, 9.03], [1.63, 9.25, 9.32], [3.63, 13.19, 10.35], [4.6, 10.42, 10.46], [0.0, 12.23, 10.91], [0.99, 13.94, 11.23], [2.66, 9.22, 11.56], [1.65, 11.52, 11.8], [2.64, 13.23, 12.09], [0.65, 8.02, 12.53], [4.29, 12.25, 12.66], [3.64, 9.14, 13.84], [1.99, 13.38, 13.97], [5.29, 8.17, 14.41], [1.0, 9.87, 14.69], [-0.0, 12.19, 14.99], [1.65, 7.46, 15.28], [2.64, 9.16, 15.57], [3.29, 11.0, 16.01], [4.29, 8.19, 16.13], [1.0, 12.12, 17.32], [1.99, 9.31, 17.45], [2.64, 11.15, 17.88], [3.64, 12.85, 18.17], [-0.0, 8.12, 18.46], [4.29, 10.44, 18.76], [0.0, 12.14, 19.04], [0.65, 13.97, 19.48], [1.65, 11.17, 19.61], [1.0, 8.06, 20.79], [4.64, 12.29, 20.92], [2.64, 7.09, 21.36], [3.63, 8.8, 21.68], [2.68, 11.13, 22.02], [1.62, 13.42, 22.29], [0.0, 8.08, 22.52], [0.73, 9.87, 23.02], [1.63, 7.06, 23.06], [3.71, 10.94, 24.4], [4.7, 8.18, 24.42], [0.09, 9.99, 24.91], [1.14, 11.64, 25.19], [2.67, 6.95, 25.23], [1.67, 9.23, 25.92], [2.77, 10.97, 26.21], [3.54, 12.7, 26.57], [4.39, 9.85, 26.65], [2.25, 13.89, 49.06], [0.21, 13.17, 48.41], [2.09, 2.47, 48.37], [2.67, 0.97, 47.91], [4.15, 11.62, 47.3], [1.35, 11.99, 46.82], [0.4, 2.71, 46.81], [1.74, 0.66, 46.48], [4.4, 0.88, 47.54], [2.89, 11.67, 46.17], [2.77, 3.16, 45.33], [0.28, 13.42, 45.14], [3.2, 12.9, 45.0], [0.04, 1.63, 44.7], [2.89, 1.14, 44.33], [0.27, 11.44, 44.12], [0.2, 2.86, 43.48], [1.57, 13.87, 42.78], [4.11, 13.87, 42.77], [2.84, 11.8, 42.64], [4.12, 2.7, 42.49], [1.58, 2.7, 42.49], [0.2, 13.72, 41.78], [0.2, 12.21, 41.03], [2.84, 1.41, 40.96], [0.2, 0.87, 40.58], [2.84, 3.75, 40.35], [0.2, 3.2, 39.98], [2.84, 13.52, 39.89], [2.85, 12.01, 39.15], [4.22, 1.91, 38.44], [1.47, 1.91, 38.44], [0.2, 13.92, 38.31], [1.47, 11.86, 38.16], [4.22, 11.85, 38.16], [2.84, 1.75, 37.45], [2.85, 0.25, 36.69], [0.2, 3.52, 36.62], [2.85, 2.98, 36.25], [0.2, 12.9, 36.02], [2.84, 12.36, 35.64], [0.2, 1.56, 35.55], [0.2, 0.05, 34.81], [1.57, 4.02, 34.11], [4.11, 4.02, 34.1], [2.84, 1.96, 33.97], [4.12, 13.97, 33.82], [1.58, 13.97, 33.83], [0.21, 3.79, 33.14], [0.16, 2.21, 32.6], [2.86, 12.59, 32.32], [0.05, 12.11, 31.86], [3.02, 0.66, 31.54], [0.25, 0.39, 31.12], [2.55, 3.34, 31.69], [2.97, 2.09, 30.63], [3.88, 14.02, 28.79], [1.6, 13.06, 29.78], [0.8, 4.12, 29.92], [1.71, 2.04, 29.49], [4.52, 2.38, 30.0], [2.46, 13.25, 28.25], [2.05, 11.32, 28.0], [5.2, 1.69, 27.95], [1.42, 0.12, 27.33], [2.25, 6.85, 49.06], [0.21, 6.13, 48.41], [2.09, 9.51, 48.37], [2.67, 8.01, 47.91], [4.15, 4.58, 47.3], [1.35, 4.95, 46.82], [0.4, 9.75, 46.81], [1.74, 7.7, 46.48], [4.4, 7.91, 47.54], [2.89, 4.63, 46.17], [2.77, 10.2, 45.33], [0.28, 6.38, 45.14], [3.2, 5.86, 45.0], [0.04, 8.67, 44.7], [2.89, 8.18, 44.33], [0.27, 4.4, 44.12], [0.2, 9.9, 43.48], [1.57, 6.83, 42.78], [4.11, 6.83, 42.77], [2.84, 4.76, 42.64], [4.12, 9.74, 42.49], [1.58, 9.74, 42.49], [0.2, 6.68, 41.78], [0.2, 5.17, 41.03], [2.84, 8.44, 40.96], [0.2, 7.9, 40.58], [2.84, 10.79, 40.35], [0.2, 10.24, 39.98], [2.84, 6.48, 39.89], [2.85, 4.97, 39.15], [4.22, 8.94, 38.44], [1.47, 8.95, 38.44], [0.2, 6.88, 38.31], [1.47, 4.82, 38.16], [4.22, 4.82, 38.16], [2.84, 8.79, 37.45], [2.85, 7.29, 36.69], [0.2, 10.56, 36.62], [2.85, 10.02, 36.25], [0.2, 5.86, 36.02], [2.84, 5.32, 35.64], [0.2, 8.6, 35.55], [0.2, 7.09, 34.81], [1.57, 11.06, 34.11], [4.11, 11.06, 34.1], [2.84, 9.0, 33.97], [4.12, 6.93, 33.82], [1.58, 6.93, 33.83], [0.19, 10.91, 33.12], [0.17, 9.35, 32.48], [2.95, 5.5, 32.36], [0.14, 5.06, 31.9], [2.99, 7.78, 31.59], [0.32, 7.45, 31.35], [2.61, 10.56, 31.24], [2.97, 9.08, 30.45], [5.21, 6.31, 29.4], [2.7, 5.36, 29.84], [0.68, 10.97, 29.79], [1.65, 8.76, 29.46], [4.44, 9.14, 29.63], [3.83, 5.68, 28.64], [4.52, 4.19, 27.87], [0.27, 8.02, 27.72], [3.33, 6.89, 27.6]], "relaxed_positions_A": [[3.73, 3.11, 6.94], [4.78, 0.35, 6.97], [5.24, 2.03, 7.63], [0.98, 3.77, 7.67], [0.15, 6.21, 7.99], [1.72, 1.43, 8.36], [2.66, 3.19, 8.59], [3.3, 5.04, 9.03], [4.27, 2.21, 9.32], [0.99, 6.16, 10.35], [1.96, 3.38, 10.46], [2.64, 5.19, 10.91], [3.63, 6.9, 11.23], [0.02, 2.18, 11.56], [4.29, 4.48, 11.8], [0.0, 6.19, 12.09], [3.29, 0.98, 12.53], [1.65, 5.22, 12.66], [1.0, 2.1, 13.84], [4.64, 6.34, 13.97], [2.64, 1.13, 14.41], [3.64, 2.84, 14.69], [2.64, 5.15, 14.99], [4.29, 0.42, 15.28], [0.0, 2.12, 15.57], [0.65, 3.96, 16.01], [1.65, 1.15, 16.13], [3.64, 5.08, 17.32], [4.64, 2.28, 17.45], [5.29, 4.11, 17.88], [1.0, 5.81, 18.17], [2.64, 1.09, 18.46], [1.65, 3.4, 18.76], [2.64, 5.1, 19.04], [3.29, 6.93, 19.48], [4.29, 4.13, 19.61], [3.64, 1.02, 20.79], [1.99, 5.25, 20.92], [5.29, 0.05, 21.36], [0.99, 1.75, 21.67], [-0.0, 4.06, 21.98], [4.28, 6.38, 22.25], [2.64, 1.06, 22.55], [3.33, 2.84, 23.05], [4.26, 0.02, 23.06], [1.06, 3.99, 24.28], [2.0, 1.16, 24.45], [2.66, 2.97, 24.96], [3.64, 4.71, 25.1], [0.03, 13.79, 25.25], [4.35, 2.36, 25.83], [0.06, 4.28, 25.98], [0.62, 6.07, 26.33], [1.57, 3.17, 26.66], [1.09, 10.15, 6.94], [2.14, 7.38, 6.97], [2.6, 9.07, 7.63], [3.63, 10.81, 7.67], [2.79, 13.25, 7.99], [4.36, 8.47, 8.36], [0.02, 10.23, 8.59], [0.66, 12.08, 9.03], [1.63, 9.25, 9.32], [3.63, 13.19, 10.35], [4.6, 10.42, 10.46], [0.0, 12.23, 10.91], [0.99, 13.94, 11.23], [2.66, 9.22, 11.56], [1.65, 11.52, 11.8], [2.64, 13.23, 12.09], [0.65, 8.02, 12.53], [4.29, 12.25, 12.66], [3.64, 9.14, 13.84], [1.99, 13.38, 13.97], [5.29, 8.17, 14.41], [1.0, 9.87, 14.69], [0.0, 12.19, 14.99], [1.65, 7.46, 15.28], [2.64, 9.16, 15.57], [3.29, 11.0, 16.01], [4.29, 8.19, 16.13], [1.0, 12.12, 17.32], [1.99, 9.31, 17.45], [2.64, 11.15, 17.88], [3.64, 12.85, 18.17], [0.0, 8.12, 18.46], [4.29, 10.44, 18.76], [0.0, 12.14, 19.04], [0.65, 13.97, 19.48], [1.65, 11.17, 19.61], [1.0, 8.06, 20.79], [4.64, 12.29, 20.92], [2.64, 7.09, 21.36], [3.64, 8.8, 21.68], [2.67, 11.13, 22.02], [1.62, 13.43, 22.29], [0.0, 8.08, 22.52], [0.72, 9.87, 23.01], [1.62, 7.06, 23.05], [3.71, 10.93, 24.39], [4.7, 8.18, 24.41], [0.08, 9.99, 24.91], [1.14, 11.63, 25.19], [2.67, 6.94, 25.22], [1.67, 9.23, 25.91], [2.76, 10.96, 26.2], [3.52, 12.69, 26.56], [4.38, 9.84, 26.64], [2.26, 13.88, 49.06], [0.22, 13.16, 48.4], [2.11, 2.47, 48.36], [2.69, 0.97, 47.91], [4.17, 11.61, 47.3], [1.36, 11.98, 46.82], [0.41, 2.7, 46.8], [1.76, 0.65, 46.48], [4.42, 0.87, 47.54], [2.91, 11.66, 46.16], [2.79, 3.16, 45.32], [0.3, 13.41, 45.14], [3.22, 12.9, 45.0], [0.06, 1.63, 44.69], [2.9, 1.13, 44.33], [0.28, 11.44, 44.12], [0.22, 2.85, 43.48], [1.59, 13.86, 42.77], [4.13, 13.86, 42.77], [2.86, 11.8, 42.64], [4.13, 2.69, 42.49], [1.6, 2.69, 42.49], [0.22, 13.71, 41.78], [0.22, 12.21, 41.02], [2.86, 1.4, 40.95], [0.22, 0.86, 40.58], [2.86, 3.74, 40.35], [0.22, 3.2, 39.97], [2.86, 13.52, 39.88], [2.86, 12.01, 39.14], [4.23, 1.9, 38.44], [1.48, 1.9, 38.43], [0.22, 13.91, 38.3], [1.49, 11.85, 38.15], [4.24, 11.85, 38.16], [2.86, 1.75, 37.44], [2.86, 0.24, 36.69], [0.22, 3.52, 36.62], [2.86, 2.98, 36.24], [0.22, 12.9, 36.02], [2.86, 12.35, 35.64], [0.22, 1.55, 35.55], [0.22, 0.04, 34.81], [1.59, 4.02, 34.1], [4.13, 4.02, 34.1], [2.86, 1.95, 33.97], [4.13, 13.97, 33.82], [1.6, 13.96, 33.82], [0.22, 3.78, 33.13], [0.17, 2.2, 32.6], [2.87, 12.58, 32.32], [0.05, 12.11, 31.85], [3.03, 0.65, 31.54], [0.28, 0.39, 31.1], [2.55, 3.33, 31.69], [2.98, 2.09, 30.63], [3.89, 14.03, 28.77], [1.62, 13.05, 29.77], [0.81, 4.12, 29.91], [1.73, 2.03, 29.49], [4.54, 2.38, 29.99], [2.47, 13.24, 28.24], [2.05, 11.31, 27.99], [5.19, 1.69, 27.94], [1.42, 0.12, 27.33], [2.26, 6.84, 49.06], [0.22, 6.12, 48.4], [2.11, 9.51, 48.36], [2.69, 8.01, 47.91], [4.17, 4.57, 47.3], [1.36, 4.94, 46.82], [0.41, 9.74, 46.8], [1.76, 7.69, 46.48], [4.42, 7.91, 47.54], [2.91, 4.62, 46.16], [2.79, 10.2, 45.32], [0.3, 6.37, 45.14], [3.22, 5.86, 45.0], [0.06, 8.67, 44.69], [2.9, 8.17, 44.33], [0.28, 4.4, 44.12], [0.22, 9.89, 43.48], [1.59, 6.82, 42.77], [4.13, 6.82, 42.77], [2.86, 4.76, 42.64], [4.13, 9.73, 42.49], [1.6, 9.73, 42.49], [0.22, 6.67, 41.78], [0.22, 5.17, 41.02], [2.86, 8.44, 40.95], [0.22, 7.9, 40.58], [2.86, 10.78, 40.35], [0.22, 10.23, 39.97], [2.86, 6.48, 39.88], [2.86, 4.97, 39.14], [4.23, 8.94, 38.44], [1.48, 8.94, 38.43], [0.22, 6.87, 38.3], [1.49, 4.81, 38.15], [4.24, 4.81, 38.16], [2.86, 8.79, 37.44], [2.86, 7.28, 36.69], [0.22, 10.55, 36.62], [2.86, 10.01, 36.24], [0.22, 5.86, 36.02], [2.86, 5.31, 35.64], [0.22, 8.59, 35.55], [0.22, 7.08, 34.81], [1.59, 11.06, 34.1], [4.13, 11.06, 34.1], [2.86, 8.99, 33.97], [4.13, 6.93, 33.82], [1.6, 6.93, 33.82], [0.2, 10.91, 33.11], [0.18, 9.35, 32.47], [2.97, 5.49, 32.36], [0.15, 5.05, 31.89], [3.02, 7.77, 31.58], [0.33, 7.45, 31.34], [2.61, 10.55, 31.24], [2.97, 9.07, 30.45], [5.22, 6.31, 29.38], [2.72, 5.35, 29.85], [0.67, 10.97, 29.78], [1.64, 8.75, 29.47], [4.44, 9.15, 29.6], [3.83, 5.68, 28.63], [4.53, 4.18, 27.87], [0.27, 8.02, 27.71], [3.33, 6.89, 27.6]], "largest_force_eV_per_A": 0.028}, "notes_on_the_results": {"warnings": ["Ca₃V₂O₈'s bare levels, and so the dipole, are those of its partly filled plane, and may be far from a real surface's. So may the line-up, where the crystals hardly bond.", "The joined cell has rearranged, moving an atom of O in Ca₃V₂O₈ by 1.7 Å, and another search could end elsewhere."]}, "run_times": ["structure search with the learned potential PET-MAD and D3 (238 atoms): 1,093 s on 16 vCPUs (AMD EPYC).", "r²SCAN+rVV10 potentials and edges of a bulk crystal in our DFT code, 2 runs (9 to 13 atoms): 5 to 6 s each on 16 vCPUs (AMD EPYC).", "HSE06 band edges of a bulk crystal in our DFT code, 2 runs (9 to 13 atoms): 9 to 10 s each on 16 vCPUs (AMD EPYC).", "r²SCAN+rVV10 relaxation of a slab in our DFT code, 3 runs (108 to 238 atoms): 229 to 3,542 s each on 16 vCPUs (Intel Xeon).", "r²SCAN+rVV10 single point of a slab in our DFT code, 3 runs (108 to 238 atoms): 73 to 373 s each on 16 vCPUs (Intel Xeon)."]}